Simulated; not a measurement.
{"series": "The ideal strength of LiNbO3-type crystals in biaxial tension in (1 1 -2 0)", "what_changes": "the crystal", "about": "These values are gathered from the members' own records, and the series may have further members that aren't given here. A pair of members is compared in the methods that have both. The methods disagree on it if two put it in opposite orders, each by more than any stated margin, and it's otherwise too close to tell if one is within that margin. Signs are counted likewise. A percentage is null where the mean size is within the margin. Agreement between methods doesn't show that they're right.", "quantities": [{"quantity": "the peak stress, in GPa", "methods_and_checks": ["The ideal strength is the first peak of the true stress against the engineering strain, along a path that keeps the cell's periodicity and the symmetry that the load leaves. It is an upper bound for a crystal with no defects, and real ones usually fail far below it. Each functional followed its own path in VASP 6.6.1 (a patched build), but any value of HSE06's is an estimate from a single point. Values of this sort haven't been checked against measurements."], "members": [{"member": "LiNbO3-type LiNbO3", "note": "In r²SCAN the path becomes unstable at about 6.1% strain and 10.9 GPa, which is 81% of its highest stress, by a long elastic wave that runs along about (-1, -0.1, 0) in x, y and z and moves the atoms along (0.3, 1, 0). Beyond that the crystal would leave this path. It may fail there, or turn into a less symmetric form that carries more, which wasn't followed. In RPBE the structure changes abruptly, or the stress dips, just past 10.0% strain and 8.5 GPa, so its highest stress may be another form's.", "r2SCAN": 13.5, "PBEsol": 13.2, "RPBE": 8.51, "HSE06": 13.0}, {"member": "LiNbO3-type LiTaO3", "note": "In r²SCAN the path becomes unstable at about 6.7% strain and 13.6 GPa, which is 80% of its highest stress, by a long elastic wave that runs along about (1, -0.1, 0) in x, y and z and moves the atoms along (-0.1, 1, 0). Beyond that the crystal would leave this path. It may fail there, or turn into a less symmetric form that carries more, which wasn't followed. In PBEsol the structure changes abruptly, or the stress dips, just past 12.0% strain and 15.8 GPa, so its highest stress may be another form's. In RPBE the structure changes abruptly, or the stress dips, just past 8.0% strain and 9.75 GPa, so its highest stress may be another form's.", "r2SCAN": 17.0, "PBEsol": 16.4, "RPBE": 11.3, "HSE06": 16.3}], "agreement": {"margin": 0.2, "all methods": {"on_each_member's_sign": {"agree": 2, "disagree": 0}, "on_each_pair's_order": {"agree": 1, "disagree": 0}}, "PBEsol against r2SCAN": {"on_each_member's_sign": {"agree": 2, "disagree": 0}, "on_each_pair's_order": {"agree": 1, "disagree": 0}, "mean_difference": -0.45, "mean_absolute_difference_as_percent_of_the_mean_size": 3.0, "mean_absolute_difference_in_changes_between_members_as_percent_of_their_mean_size": 8.6}, "RPBE against r2SCAN": {"on_each_member's_sign": {"agree": 2, "disagree": 0}, "on_each_pair's_order": {"agree": 1, "disagree": 0}, "mean_difference": -5.34, "mean_absolute_difference_as_percent_of_the_mean_size": 35.0, "mean_absolute_difference_in_changes_between_members_as_percent_of_their_mean_size": 20.3}, "HSE06 against r2SCAN": {"on_each_member's_sign": {"agree": 2, "disagree": 0}, "on_each_pair's_order": {"agree": 1, "disagree": 0}, "mean_difference": -0.6, "mean_absolute_difference_as_percent_of_the_mean_size": 3.9, "mean_absolute_difference_in_changes_between_members_as_percent_of_their_mean_size": 5.7}}}, {"quantity": "the strain at the peak, in per cent", "methods_and_checks": ["The ideal strength is the first peak of the true stress against the engineering strain, along a path that keeps the cell's periodicity and the symmetry that the load leaves. It is an upper bound for a crystal with no defects, and real ones usually fail far below it. Each functional followed its own path in VASP 6.6.1 (a patched build), but any value of HSE06's is an estimate from a single point. Values of this sort haven't been checked against measurements."], "members": [{"member": "LiNbO3-type LiNbO3", "note": "In r²SCAN the path becomes unstable at about 6.1% strain and 10.9 GPa, which is 81% of its highest stress, by a long elastic wave that runs along about (-1, -0.1, 0) in x, y and z and moves the atoms along (0.3, 1, 0). Beyond that the crystal would leave this path. It may fail there, or turn into a less symmetric form that carries more, which wasn't followed. In RPBE the structure changes abruptly, or the stress dips, just past 10.0% strain and 8.5 GPa, so its highest stress may be another form's.", "r2SCAN": 13.3, "PBEsol": 14.0, "RPBE": 11.4}, {"member": "LiNbO3-type LiTaO3", "note": "In r²SCAN the path becomes unstable at about 6.7% strain and 13.6 GPa, which is 80% of its highest stress, by a long elastic wave that runs along about (1, -0.1, 0) in x, y and z and moves the atoms along (-0.1, 1, 0). Beyond that the crystal would leave this path. It may fail there, or turn into a less symmetric form that carries more, which wasn't followed. In PBEsol the structure changes abruptly, or the stress dips, just past 12.0% strain and 15.8 GPa, so its highest stress may be another form's. In RPBE the structure changes abruptly, or the stress dips, just past 8.0% strain and 9.75 GPa, so its highest stress may be another form's.", "r2SCAN": 15.2, "PBEsol": 15.0, "RPBE": 12.9}], "agreement": {"margin": 2.0, "all methods": {"on_each_member's_sign": {"agree": 2, "disagree": 0}, "on_each_pair's_order": {"agree": 0, "disagree": 0, "too_close_to_tell": 1}}, "PBEsol against r2SCAN": {"on_each_member's_sign": {"agree": 2, "disagree": 0}, "on_each_pair's_order": {"agree": 0, "disagree": 0, "too_close_to_tell": 1}, "mean_difference": 0.25, "mean_absolute_difference_as_percent_of_the_mean_size": 3.2, "mean_absolute_difference_in_changes_between_members_as_percent_of_their_mean_size": null}, "RPBE against r2SCAN": {"on_each_member's_sign": {"agree": 2, "disagree": 0}, "on_each_pair's_order": {"agree": 0, "disagree": 0, "too_close_to_tell": 1}, "mean_difference": -2.1, "mean_absolute_difference_as_percent_of_the_mean_size": 14.7, "mean_absolute_difference_in_changes_between_members_as_percent_of_their_mean_size": null}}}]}